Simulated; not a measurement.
{"title": "Electromigration barriers: the divacancy in LaSi2", "crystal": {"formula": "LaSi2", "structure": "ThSi2 type", "space group": "I4_1/amd (141)", "r²SCAN conventional cell's edges in Å, and its angles": [4.376, 4.376, 13.696, 90.0, 90.0, 90.0]}, "method": "Plane-wave PAW DFT in our DFT code, in a periodic cell of 96 sites, at the perfect crystal's lattice at 0 K, with no spin–orbit coupling or zero-point energy. The learned potential PET-MAD proposed the starting structures, and gives none of the values. Structures and vibrations are r²SCAN's, without spin, with 0.25 eV of Gaussian smearing and k-points about 0.25 Å⁻¹ apart. Energies are single points on an interpolated mesh that is three times as fine, extrapolated from 0.15 eV of smearing to none, each with a search for lower electronic and magnetic states at 0.36 Å⁻¹. PBEsol and RPBE take those structures, scaled to their own volumes of the crystal. The smooth cutoff's middle is 360 eV in r²SCAN and 360 eV in the others. Each energy is corrected to zero pressure, by r²SCAN's stress and bulk modulus. The vibrations of form 2, form 3 and form 4 were run separately, in 27 minutes on an H100, and aren't among its listed runs.", "lab_check": "This method missed its lab check. The main method differed from the measured values of 12 energies of vacancies' formation and migration by 12% on average; 5 elements' activation energies of self-diffusion by 3% on average; 5 elements' diffusion coefficients at high temperatures by a factor of 6.9 on average (all too low); 7 tracers' activation energies in compounds by 27% on average (5 too high); and 4 tracers' diffusion coefficients in compounds by a factor of 110 on average (all too low). Those are in Al, Co, Cu, Mo, MoSi2, Ni2Si, Ni3Al, NiAl, TiAl and W, and we found no firm value for Ru, Rh or Ir. Only the compounds' tracers were outside our limits. Compounds were taken as exactly stoichiometric, though a slight excess of one element can move their energies by more than these misses.", "our_tests": "In r²SCAN, in five or six crystals of high symmetry, cells of over twice the size moved 24 single defects' formation energies by 2% on average (0.13 eV at most), and 10 vacancies' barriers by 2% (0.08 eV). One of those cells' 9 searches for an interstitial missed its lowest form, by 0.2 eV. Denser k-points moved such energies by under 1% on average, and prefactors by up to threefold. A second search, on another potential, repeated 20 of 20 defects' barriers, and VASP's single points differed on 13 by under 1% on average (0.04 eV at most). A search can still miss a lower form or route. ", "about": "As this defect travels it carries 1 La atom the other way and 1 Si atom the other way. A migration barrier is the highest saddle of the lowest route found on which the defect advances without end, over the lowest form that has the same atoms, which needn't lie on that route. How much it carries depends on its number too, so the activation energy adds its formation energy, with atoms taken from or given to the bulk. That is an effective energy at 300 °C, with the chemical potentials that the bulk's single defects set at the exact composition. Rates are from classical harmonic transition-state theory, with the forms in equilibrium with each other, and are poor for barriers under about 0.15 eV. All methods use r²SCAN's vibrations of all the free atoms, in which any mode under 1.0 THz counts as that, but for a saddle's unstable one. Diffusion is that of a walk on the listed hops. A hop with no prefactor of its own takes that of r²SCAN's limiting one, and a form with no vibrations of its own takes the entropy of r²SCAN's lowest. The walk's count of parallel paths can be threefold off. The temperatures stand for a working chip, an accelerated test and the hottest step in making its wiring, at zero pressure. The current's force isn't calculated here. Lengths are in Å, volumes in Å³, charges in e and moments in μB. Bader charges are rough, and are left out where the program found their basins unstable.", "search": {"about": "The potential tried hops of near atoms of either element into an empty site, and of two in a chain where one alone fell back. The defect had to stay within about 5 Å across, with at most three further misplaced atoms or empty sites. It sought no saddle over 7 eV. r²SCAN screened the likely hops by single points, and refined the lowest routes by climbing-image elastic bands.", "on the potential": {"forms": 189, "elastic bands": 701}, "in r²SCAN": {"single points": 20, "relaxations": 8, "elastic bands": 8}}, "effective formation energy of its lowest form, eV": {"r²SCAN": 1.51, "PBEsol": 1.94, "RPBE": 1.42, "spread": "0.52 eV, or 32% of their mean size"}, "binding energy of form 1 against its parts far apart (Si vacancy and La vacancy), in eV, positive if bound": {"r²SCAN": 0.0, "PBEsol": 0.0, "RPBE": 0.02}, "supercell": [[8.7528, -8.7528, 0.0], [-8.7528, -8.7528, 0.0], [0.0, 0.0, -13.6957]], "perfect crystal, in r²SCAN": {"Si": {"mean Bader charge": -0.72, "mean Bader volume": 21.6}, "La": {"mean Bader charge": 1.43, "mean Bader volume": 22.4}}, "forms, with energies over each method's lowest": [{"form": 1, "energy, eV": {"r²SCAN": 0.0, "PBEsol": 0.0, "RPBE": 0.0}, "in r²SCAN": {"parts": [{"part": "Si vacancy", "neighbours": {"Si": "1 at 2.27, 2 at 2.44"}, "neighbours in the perfect cell": {"Si": "1 at 2.34, 2 at 2.44"}, "neighbours' mean Bader charges": {"Si": -0.72}}, {"part": "La vacancy", "neighbours": {"Si": "1 at 3.05, 2 at 3.10, 4 at 3.27, 4 at 3.31"}, "neighbours in the perfect cell": {"Si": "4 at 3.14, 8 at 3.31"}, "neighbours' mean Bader charges": {"Si": -0.63}}], "the parts' distances from each other": [3.14], "structure": {"elements, in order": "Si63La31", "positions": [[-2.1881, -10.8598, -5.7038], [-2.188, -8.7526, -4.5297], [-2.1883, -10.9512, -8.0477], [0.0265, -10.9426, -9.1228], [-0.0089, -13.0827, -12.5333], [-0.0539, -10.926, -11.4502], [-0.0243, -13.0965, -1.1638], [2.1738, -8.7376, -2.2423], [2.1914, -10.9416, -5.6644], [2.2005, -8.7486, -4.5818], [2.2044, -10.9474, -8.001], [2.1636, -13.1284, -2.2458], [-6.5754, -6.565, -5.6749], [2.1804, -13.1297, -4.5811], [-6.5772, -6.5581, -8.0127], [-4.3908, -6.5744, -9.1079], [-4.3982, -8.777, -12.5382], [-4.382, -6.6127, -11.446], [-4.3697, -8.7346, -1.1623], [-2.1883, -4.4636, -2.2643], [-2.1881, -6.6576, -5.7054], [-2.188, -4.4328, -4.6114], [-2.1882, -6.5662, -8.0437], [0.0143, -6.5743, -9.1081], [0.0214, -8.777, -12.5382], [0.0053, -6.6127, -11.4461], [-0.0067, -8.7347, -1.1622], [2.2128, -4.3756, -2.2459], [2.1992, -6.5651, -5.6749], [2.1962, -4.3769, -4.5812], [2.2007, -6.5581, -8.0127], [4.3802, -6.5562, -9.1105], [4.3839, -8.7415, -12.5159], [4.382, -6.5307, -11.4486], [4.3584, -8.7525, -1.1538], [-2.1882, -12.9898, -2.2592], [6.5647, -6.5365, -5.6807], [-2.188, -13.0834, -4.5904], [6.5645, -6.5516, -8.0187], [4.3878, -10.9499, -9.1069], [-4.3649, -4.4142, -12.5269], [4.3827, -10.9544, -11.4501], [-4.3871, -4.3944, -1.1655], [6.5645, -8.7486, -2.2583], [-2.1882, -2.2165, -5.6681], [6.5647, -8.7543, -4.6001], [-2.1882, -2.1947, -8.006], [-0.0115, -2.1971, -9.1069], [-0.0117, -4.4143, -12.5269], [-0.0065, -2.2016, -11.4501], [0.0106, -4.3943, -1.1655], [-6.5503, -8.7376, -2.2422], [2.1851, -2.1888, -5.6644], [-6.5767, -8.7485, -4.5817], [2.1719, -2.1947, -8.001], [-4.4031, -10.9425, -9.1228], [4.3849, -4.33, -12.5333], [-4.3227, -10.9259, -11.4502], [4.4005, -4.3437, -1.1638], [-0.0041, -15.309, -9.1105], [-0.0079, 0.0113, -12.5158], [-0.0059, -15.2834, -11.4486], [0.0179, 0.0002, -1.1537], [-0.0021, -10.9043, -3.4021], [-0.0051, -13.1203, -6.8518], [2.1975, -13.1281, -10.2697], [2.2035, -10.94, 0.0063], [4.3787, -10.9512, -3.413], [-6.5791, -6.5593, 0.0127], [-4.399, -6.5801, -3.4351], [-4.3773, -8.7598, -6.8607], [-2.1884, -8.778, -10.3134], [-2.1883, -6.6258, -0.0068], [0.0227, -6.5801, -3.4351], [0.001, -8.7597, -6.8608], [2.2116, -8.7564, -10.2527], [2.2025, -6.5593, 0.0127], [4.3895, -6.5539, -3.4202], [4.387, -8.7534, -6.8459], [6.5645, -8.7496, -10.2701], [6.5644, -6.5623, -0.0099], [-0.0129, -15.3067, -3.4201], [-4.3729, -4.385, -6.8503], [-2.1883, -4.3937, -10.2797], [-2.1883, -2.2036, -0.0134], [-0.0023, -2.1984, -3.413], [-0.0035, -4.3849, -6.8504], [2.1786, -4.3753, -10.2697], [2.1727, -2.1872, 0.0062], [-4.3741, -10.9043, -3.4021], [4.3815, -4.3675, -6.8518], [-2.1883, -13.1055, -10.3072], [-0.0106, -0.0006, -6.8459], [-6.5882, -8.7565, -10.2527]]}}}, {"form": 2, "energy, eV": {"r²SCAN": 0.04, "PBEsol": 0.02, "RPBE": 0.04}, "in r²SCAN": {"parts": ["Si vacancy", "La vacancy"], "the parts' distances from each other": [3.31], "its vibrations' entropy over form 1's, with thermal expansion, in k": 0.0, "its share of these defects at 300 °C": 0.33}}, {"form": 3, "energy, eV": {"r²SCAN": 0.04, "PBEsol": 0.05, "RPBE": 0.06}, "in r²SCAN": {"parts": ["Si vacancy", "La vacancy"], "the parts' distances from each other": [5.39], "its vibrations' entropy over form 1's, with thermal expansion, in k": -0.2, "its share of these defects at 300 °C": 0.25}}, {"form": 4, "energy, eV": {"r²SCAN": 0.07, "PBEsol": 0.09, "RPBE": 0.09}, "in r²SCAN": {"parts": ["Si vacancy", "La vacancy"], "the parts' distances from each other": [5.68], "its vibrations' entropy over form 1's, with thermal expansion, in k": 0.2, "its share of these defects at 300 °C": 0.05}}, {"form": 5, "energy, eV": {"r²SCAN": 0.14, "PBEsol": 0.13, "RPBE": 0.15}, "in r²SCAN": {"parts": ["Si vacancy", "La vacancy"], "the parts' distances from each other": [5.09]}}, {"form": 6, "energy, eV": {"r²SCAN": 0.94, "PBEsol": 0.81, "RPBE": 0.84}, "in r²SCAN": {"parts": ["Si vacancy", "Si vacancy", "Si on La's site"], "the parts' distances from each other, from an antisite's lattice site": [5.47, 3.14, 3.14], "other atoms far off any site, with that distance": [["Si", 1.17]]}}, {"form": 7, "energy, eV": {"r²SCAN": 1.09, "PBEsol": 0.92, "RPBE": 1.0}, "in r²SCAN": {"parts": ["Si vacancy", "Si vacancy", "Si on La's site"], "the parts' distances from each other, from an antisite's lattice site": [4.38, 3.31, 3.31], "other atoms far off any site, with that distance": [["Si", 1.27]]}}], "hops, with energies likewise": [{"hop": 1, "from form": 2, "to form": 2, "moves": ["Si goes 2.18 Å along about ⟨001⟩, from Si's site to Si's site"], "saddle, eV": {"r²SCAN": 0.74, "PBEsol": 0.38, "RPBE": 0.59}}, {"hop": 2, "from form": 6, "to form": 6, "moves": ["Si goes 0.94 Å"], "saddle, eV": {"r²SCAN": 0.98, "PBEsol": 0.86, "RPBE": 0.89}}, {"hop": 3, "from form": 1, "to form": 6, "moves": ["Si goes 2.4 Å, from Si's site to off the sites"], "saddle, eV": {"r²SCAN": 1.18, "PBEsol": 1.04, "RPBE": 1.06}}, {"hop": 4, "from form": 2, "to form": 7, "moves": ["Si goes 2.51 Å, from Si's site to off the sites"], "saddle, eV": {"r²SCAN": 1.23, "PBEsol": 1.07, "RPBE": 1.13}}, {"hop": 5, "from form": 1, "to form": 2, "moves": ["La goes 4.0 Å along about ⟨20-1⟩, from La's site to La's site"], "saddle, eV": {"r²SCAN": 1.84, "PBEsol": 1.93, "RPBE": 1.75}, "r²SCAN Vineyard prefactor from form 1, THz": 5.0}], "directions": {"in the basal plane": {"the hops in one period of r²SCAN's route, each in some orientation and sense": [5, 4, 4, 5], "limiting hop": {"r²SCAN": 5, "PBEsol": 5, "RPBE": 5}, "migration barrier, eV": {"r²SCAN": 1.84, "PBEsol": 1.93, "RPBE": 1.75, "spread": "0.18 eV, or 10% of their mean size"}, "activation energy, with its formation, eV": {"r²SCAN": 3.35, "PBEsol": 3.87, "RPBE": 3.16, "spread": "0.71 eV, or 20% of their mean size"}, "r²SCAN migration volume": 7.0, "rates": {"r²SCAN unstable mode, i THz": 1.4, "r²SCAN Vineyard prefactor from form 1, in the fixed cell, THz": 5.0, "prefactor with thermal expansion, as used, THz": 28.0, "log10 of the passages over one such saddle each way, per second, over the number of defects in the lowest form": {"100 °C": {"r²SCAN": -11.5, "PBEsol": -12.7, "RPBE": -10.2, "spread": 2.5}, "300 °C": {"r²SCAN": -2.8, "PBEsol": -3.6, "RPBE": -1.9, "spread": 1.7}, "400 °C": {"r²SCAN": -0.4, "PBEsol": -1.0, "RPBE": 0.4, "spread": 1.4}}}, "log10 of the defect's own diffusion coefficient at 300 °C, in cm²/s": {"r²SCAN": -18.5, "PBEsol": -19.4, "RPBE": -17.7}, "limiting saddle, in r²SCAN": {"moving atoms": [{"element": "La", "off the straight line": 0.8, "neighbours": {"Si": "1 at 2.83, 1 at 2.99, 1 at 3.01, 1 at 3.18, 1 at 3.30, 1 at 3.52, 1 at 3.67", "La": "1 at 3.42"}, "Bader charge": 1.45, "Bader volume": 26.2}], "structure": {"elements, in order": "Si63La31", "positions": [[-2.2149, -10.8629, -5.6367], [-2.2535, -8.7004, -4.5819], [-2.1814, -10.9591, -8.0], [0.0393, -10.9483, -9.1032], [-0.0034, -13.1304, -12.5501], [-0.0356, -10.958, -11.4385], [-0.0291, -13.013, -1.1878], [2.224, -8.7694, -2.2443], [2.1206, -10.9555, -5.6479], [2.1573, -8.7849, -4.5721], [2.2229, -10.958, -7.9736], [2.1728, -13.1363, -2.2485], [-6.5624, -6.5525, -5.6738], [2.1839, -13.1246, -4.5734], [-6.5715, -6.5611, -8.0117], [-4.3893, -6.5694, -9.1269], [-4.3679, -8.7985, -12.5642], [-4.3611, -6.6286, -11.4667], [-4.187, -8.8117, -1.2085], [-2.1884, -4.4608, -2.2595], [-2.1984, -6.6131, -5.7216], [-2.1936, -4.415, -4.6074], [-2.2, -6.5719, -8.0531], [0.0172, -6.5862, -9.0799], [0.0261, -8.7633, -12.4532], [0.0389, -6.5896, -11.4062], [0.216, -8.4324, -1.0175], [2.1767, -4.4166, -2.2535], [2.1914, -6.6053, -5.6761], [2.1638, -4.4139, -4.6002], [2.2035, -6.5681, -8.0054], [4.3904, -6.5672, -9.0945], [4.3865, -8.741, -12.5059], [4.4149, -6.5279, -11.4287], [4.3835, -8.747, -1.1458], [-2.237, -13.2741, -2.2822], [6.5607, -6.5476, -5.6769], [-2.2097, -13.076, -4.591], [6.5694, -6.5592, -8.0105], [4.3951, -10.9539, -9.1188], [-4.3617, -4.4141, -12.5325], [4.3885, -10.9562, -11.4595], [-4.3831, -4.4022, -1.1701], [6.5699, -8.7767, -2.253], [-2.2049, -2.2134, -5.6729], [6.563, -8.7591, -4.5937], [-2.183, -2.1947, -8.0131], [-0.0046, -2.2029, -9.1182], [0.0135, -4.3978, -12.5199], [0.0104, -2.1927, -11.4558], [0.0042, -4.3723, -1.163], [-6.4624, -8.7729, -2.2524], [2.1233, -2.2078, -5.6915], [-6.5862, -8.754, -4.5957], [2.1752, -2.1962, -8.0241], [-4.3825, -10.9528, -9.1324], [4.4341, -4.3305, -12.5373], [-4.3076, -10.9322, -11.4571], [4.3798, -4.3305, -1.177], [0.0048, -15.3066, -9.1013], [0.0114, 0.0012, -12.5346], [0.0282, -15.3021, -11.4408], [0.0611, 0.0026, -1.1791], [-1.4566, -10.3659, -2.2322], [-0.0092, -13.1094, -6.8072], [2.2061, -13.1286, -10.271], [2.192, -10.9355, -0.0191], [4.3838, -10.9611, -3.4107], [-6.5462, -6.5762, -0.0058], [-4.3747, -6.5971, -3.4366], [-4.3937, -8.7668, -6.8835], [-2.1774, -8.7907, -10.2914], [-2.1528, -6.5879, 0.0219], [0.0137, -6.5498, -3.4487], [-0.018, -8.7886, -6.8159], [2.2237, -8.7644, -10.2292], [2.2695, -6.5148, 0.0527], [4.372, -6.5854, -3.4254], [4.3813, -8.7688, -6.8439], [6.5818, -8.7548, -10.2726], [6.5909, -6.6022, 0.0125], [0.0007, -15.3371, -3.4245], [-4.3711, -4.3856, -6.8551], [-2.177, -4.3921, -10.2833], [-2.1772, -2.205, -0.0127], [-0.0067, -2.2031, -3.4207], [-0.0145, -4.3873, -6.8595], [2.2017, -4.374, -10.267], [2.1979, -2.2004, -0.0039], [-4.5638, -11.0177, -3.5023], [4.3694, -4.3763, -6.8582], [-2.1639, -13.1095, -10.2893], [-0.0149, -0.0021, -6.8518], [-6.5711, -8.7653, -10.2713]]}}}, "along c": {"the hops in one period of r²SCAN's route, each in some orientation and sense": [5, 1, 5, 3, 2, 3], "limiting hop": {"r²SCAN": 5, "PBEsol": 5, "RPBE": 5}, "energies and rates": "the same as in the basal plane", "log10 of the defect's own diffusion coefficient at 300 °C, in cm²/s": {"r²SCAN": -17.9, "PBEsol": -18.7, "RPBE": -17.0}}}, "for reference, copper's vacancy, calculated alike": {"migration barrier, eV": {"r²SCAN": 0.81, "PBEsol": 0.82, "RPBE": 0.69}, "activation energy, with its formation, eV": {"r²SCAN": 1.96, "PBEsol": 2.07, "RPBE": 1.68}}, "doubts": ["Some of these results are doubtful; see the notes after them."], "notes_on_the_results": {"doubts": ["The potential's search left paths untried or unsettled that might be lower."]}, "run_times": ["r²SCAN relaxation of the crystal, and its stresses in each functional, in our DFT code (6 atoms): 198 s on 16 vCPUs (AMD EPYC).", "r²SCAN relaxation in our DFT code (96 atoms): 10 s on one H200.", "r²SCAN single point, with a search for lower electronic states, in our DFT code (96 atoms): 13 s on one H200.", "PBEsol single point, with a search for lower electronic states, in our DFT code (96 atoms): 12 s on one H200.", "RPBE single point, with a search for lower electronic states, in our DFT code (96 atoms): 13 s on one H200.", "r²SCAN vibrations in our DFT code, 2 runs (96 atoms): 11 to 15 s each on one H200.", "search for forms and paths on a learned potential (94 atoms): 5,289 s on 16 vCPUs (Intel Xeon).", "r²SCAN single points on proposed structures in our DFT code, 4 runs (94 atoms): 10 to 16 s each on one H100.", "r²SCAN relaxation in our DFT code, 8 runs (94 atoms): 8 to 12 s each on one H100.", "r²SCAN climbing-image elastic band in our DFT code, 8 runs (94 atoms): 19 to 30 s each on one H100.", "r²SCAN single point, with a search for lower electronic states, in our DFT code, 12 runs (94 atoms): 14 to 26 s each on one H100.", "PBEsol single point, with a search for lower electronic states, in our DFT code, 12 runs (94 atoms): 13 to 23 s each on one H100.", "RPBE single point, with a search for lower electronic states, in our DFT code, 12 runs (94 atoms): 12 to 20 s each on one H100.", "r²SCAN vibrations, for some of the atoms, in our DFT code, 10 runs (94 atoms): 84 to 122 s each on one H100."]}